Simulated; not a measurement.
{"formula": "Mg3Ir2Al", "space_group": "Fd-3m", "property": "orbital make-up of the electronic states", "method": {"name": "r²SCAN, with Löwdin's projections of the states", "program": "our DFT code", "known_error": "In our tests on 61 crystals, our DFT code and VASP agreed within 0.05 eV on a centre and 1 point on a share nine times in ten, but another choice of orbitals often changes a share by 10 to 60% of itself, and typically moves a centre by 0.1 eV, or by 0.3 for an early metal's d and 0.7 for a metal's p."}, "notes": ["Our DFT code projects the states on free atoms' orbitals, made orthogonal by Löwdin's method, and our own script averages over energy, so counts and shares are approximate.", "A shell's centre is the mean energy of the middle 80% of its filled states, over all its element's atoms, and its marks are the means around their 10% and 90% points. Its count includes its share of the bonds, so a formally empty shell has one too.", "Energies are from the Fermi level, and states are counted down to −12 eV, or −17 for Al 3p. A shell may have gaps between its marks, so its centre is a mean and needn't be a level. Weight in a distant band can pull a mark far out, and the centre too.", "Densities of states are of both spins, and are converged to about 5%, except beside narrow peaks and in dips. Those at the Fermi level are averaged over about 0.1 eV, so beside a steep edge they take in its tail.", "These states are calculated without spin–orbit coupling, which would split Ir 5d."], "caution": "Some of these results are doubtful; see the notes after them.", "structure": {"origin_choice": 2, "cell": {"a": 11.711}, "sites": [["Mg", "48f", 0.4239, 0.125, 0.125], ["Ir", "32e", 0.2127, 0.2127, 0.2127], ["Al", "16c", 0, 0, 0]], "relaxed_in": "r²SCAN", "starting_structure": "a guess, made by putting other elements into another crystal's structure, and relaxing or resizing it with learned potentials"}, "values": {"filled_shells": {"Ir 5d": {"electrons_per_atom": 8.5, "centre_eV": -2.54, "lower_mark_eV": -4.6, "upper_mark_eV": -1.1}, "Al 3p": {"electrons_per_atom": 2.5, "centre_eV": -4.1, "lower_mark_eV": -6.5, "upper_mark_eV": -1.0}}, "states_at_the_fermi_level_per_eV_per_atom": 0.28, "mean_states_per_eV_per_atom_in_ranges_from_the_fermi_level": {"−1.5 to 0 eV": 0.64, "−0.3 to 0 eV": 0.36, "0 to 0.3 eV": 0.22, "0 to 1.5 eV": 0.32}, "shares_at_the_fermi_level_percent": {"Ir 5d": 35, "Al 3p": 16, "the rest": 49}, "states_at_the_fermi_level_per_eV_per_atom_of_its_element": {"Ir 5d": 0.29, "Al 3p": 0.27}}, "ground_state": {"method": "r²SCAN", "program": "our DFT code", "energy_above_hull_meV_per_atom": 0, "magnetic_order": "none"}, "notes_on_the_results": {"notes": ["Within 1.5 eV of the Fermi level the density of states, per eV and atom and averaged over about 0.1 eV, is highest (1.46) at −1.30 eV. It stays above half of that from −2.38 to −1.07 eV, which reaches beyond those 1.5 eV. Within 1.5 eV of the Fermi level it is lowest (0.20) at +0.25 eV.", "The rest of the states lies in shells that aren't named, such as most elements' outer s, or in no orbital, as between the atoms. At the Fermi level it is so large that the named shells are a poor description. Most metals' empty p shells aren't projected on, so their neighbours' counts and shares take in part of that weight."]}, "run_times": {"this_property": ["Our DFT code, r²SCAN single point with density of states (24 atoms, 6×6×6 k-mesh, 10×10×10 k-mesh for the density of states): 26 s on 16 vCPUs (AMD EPYC)."]}}